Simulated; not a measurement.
{"material": "I4/mmm SrO₂(001) on P-4m2 Ga₂AsP(001) [zincblende (100)]", "family": "junctions of semiconductors and insulators", "design": {"substrate": "Ga2AsP", "film": "SrO2", "fit": 1}, "method": "One abrupt interface between two stoichiometric slabs in vacuum, at 0 K, with the film strained to the substrate. Indices are on the axes of each space group's standard setting. Each crystal was relaxed beforehand in r²SCAN+rVV10 in VASP. The learned potential PET-MAD ranked its faces and endings, and with D3 chose the arrangement, and but for magnetic metals and some other magnets set the film's thinning and inner displacements and each slab's far face, which DFT holds as they are. r²SCAN+rVV10 in our DFT code (PAW, 480 eV, dipole correction) relaxed up to 6 Å on each side of the interface, and the same atoms of each slab alone, for up to three pairs of endings. The values are those of the pair with the highest work of separation less the cost of its two cuts, which is the potential's less what the bare slabs gain in DFT. Band edges are those of the unstrained bulk crystals in HSE06, plus any spin–orbit shift from r²SCAN in VASP, lined up by the atoms' potentials in each slab's middle, and followed to the interface along any field there.", "check_against_measurements": {"summary": "The valence offsets were compared with published measurements on 103 pairs, whatever face was measured, and the conduction offsets on 40, many of them derived from measured gaps. They were 0.91 and 0.93 eV off (root mean square). Half of the valence offsets were within 0.38 eV, but 19 missed by over 1 eV, and the worst by 3.9 eV. Sorted afterwards, those with a face that is said to be made neutral by a partly filled plane, or with a warning of a field, did no better than predicting no change, and those with a gap of over 6 eV were about 1.2 eV off. The work and the dipole are unchecked. About a fifth of the library was added after this comparison: most of its magnets, ordered alloys and semimetals, every crystal of over 24 atoms, and those with Pr, Nd or a noble gas.", "properties": {"valence offset": {"bar": "missed, with a mean error in a change of 0.92 eV, against a bar of 0.35 and 1.76 for predicting no change", "least_change_taken_as_resolved": "0.95 eV"}, "conduction offset": {"bar": "missed, with a mean error in a change of 0.70 eV, against a bar of 0.35 and 1.42 for predicting no change", "least_change_taken_as_resolved": "0.95 eV"}}}, "warnings": ["Under this face, Ga₂AsP's ordered cell has planes with unlike shares of As and P, where a random alloy's are alike. So its bare levels and the values belong to this ordering and ending, and needn't be the alloy's.", "Ga₂AsP is a small ordered cell, which stands for a crystal whose mixed atoms are usually disordered. Its gap and band edges may differ from a random one's by a few tenths of an eV.", "Nothing tests how far the two crystals would react in time, or whether this interface could be grown. Other faces, endings or oxygen contents can give very different values."], "caution": "Some of these results are doubtful; see the notes after them.", "substrate": {"formula": "Ga2AsP", "space_group": "P-4m2", "lattice_lengths_A": [3.912, 3.912, 5.561], "face": "(001)", "cells_in_the_ending": 2, "outer_planes_before_relaxing": "Ga, P₂ at 1.3 Å, Ga₂ at 2.7 Å", "on_the_relaxed_bare_face": "each element's outermost atom lies at a depth of 0.0 Å for Ga, 0.2 Å for P and 3.1 Å for As", "hse06_gap_eV": 1.76, "r2scan_rvv10_gap_without_spin_orbit_coupling_eV": 1.45, "spin_orbit_coupling_included": true, "bare_ionisation_energy_eV": 5.08, "bare_electron_affinity_eV": 3.32}, "film": {"formula": "SrO2", "space_group": "I4/mmm", "lattice_lengths_A": [3.532, 3.532, 6.64], "face": "(001)", "cells_in_the_ending": 1, "outer_planes_before_relaxing": "O, Sr at 0.7 Å, O at 1.5 Å", "on_the_relaxed_bare_face": "each element's outermost atom lies at a depth of 0.0 Å for O and 0.8 Å for Sr", "note": "The lattice lengths are the unstrained crystal's, and the bare levels the strained film's.", "hse06_gap_eV": 4.7, "r2scan_rvv10_gap_without_spin_orbit_coupling_eV": 3.46, "spin_orbit_coupling_included": true, "bare_ionisation_energy_eV": 5.96, "bare_electron_affinity_eV": 1.26}, "fit": "5 cells of SrO₂(001) on 4 of Ga₂AsP(001), with [2-10] along [010], in 61.2 Å² and 154 atoms; the film is strained by −0.9% and −0.9% in the plane and +0.8% along its normal", "values": {"valence_offset_eV": -2.14, "conduction_offset_eV": 0.81, "work_of_separation_J_per_m2": 0.44, "shortest_distance_across_A": 2.08, "interface_dipole_eV": -1.26, "alignment": "straddling (type I), with the lower conduction edge in Ga₂AsP and the higher valence edge in Ga₂AsP"}, "standard_errors": {"work_of_separation_J_per_m2": 0.01, "valence_offset_eV": 0.1, "conduction_offset_eV": 0.1, "interface_dipole_eV": 0.17, "shortest_distance_across_A": 0.06}, "definitions": {"valence_offset_eV": "The film's valence edge less the substrate's.", "conduction_offset_eV": "The film's conduction edge less the substrate's.", "work_of_separation_J_per_m2": "The energy to part the interface into two relaxed slabs, with the film still strained.", "shortest_distance_across_A": "The shortest distance between an atom of the substrate and one of the film.", "interface_dipole_eV": "How far joining raises the film's levels against the substrate's, from where a common vacuum level puts them.", "standard_errors": "Rough allowances for tied endings, a field in a slab, charge in r²SCAN's bands or a semimetal's gap on the k-mesh. They aren't statistical, and leave out the method's own error."}, "search": ["the learned potential PET-MAD, with D3's dispersion, relaxed 32 placings of 2 pairs of endings, and has a work of separation of 0.45 J/m² for this one", "Ga₂AsP(001) is made neutral by a partly filled outer plane, and ends, before relaxing and in 2 cells of its face, in Ga, P₂ at 1.3 Å, Ga₂ at 2.7 Å", "SrO₂ ends, before relaxing and in one cell of its face, in O, Sr at 0.7 Å, O at 1.5 Å", "Ga₂AsP's indices are on its ordered cell's axes, and its (001) is the (100) face of its parent zincblende"], "other_endings": ["in the same DFT with Ga₂AsP ending in Ga, As₂ at 1.4 Å, Ga₂ at 2.9 Å, which ranks 0.01 J/m² behind: valence offset −1.94 eV, conduction offset +1.00 eV, dipole −0.91 eV and work of separation 0.43 J/m², with a bare ionisation energy of 4.93 eV for Ga₂AsP and O–Ga nearest across (its joined cell's furthest atom, of Ga, moved 1.05 Å)", "another pair of endings ties with the first, in this ranking or in the potential's alone, so its values could have come first"], "bonding": "shortest distance across 2.08 Å (O–Ga, the film's atom first); contacts within 1.17 times their covalent radii and 0.7 Å of both atoms' shortest: O–Ga 1.6 per nm² at 2.08 Å, Sr–P 3.3 per nm² at 3.30–3.34 Å", "structure": {"cell_A": [[0.0, 7.824, 0.0], [-7.824, 0.0, 0.0], [0.0, 0.0, 53.76]], "symbols": "Ga As As Ga Ga P P Ga Ga As As Ga Ga P P Ga Ga As As Ga Ga P P Ga Ga As As Ga Ga P P Ga Ga As As Ga Ga P P Ga Ga As As Ga Ga P P Ga Ga As As Ga Ga P P Ga Ga As As Ga Ga P P Ga O Sr O O Sr O O Sr O O Sr O O Sr O O Sr O O Sr O O Sr O O Sr O O Sr O O Sr O O Sr O O Sr O O Sr O O Sr O O Sr O O Sr O O Sr O O Sr O O Sr O O Sr O O Sr O O Sr O O Sr O O Sr O O Sr O O Sr O O Sr O O Sr O O Sr O", "substrate_atoms": 64, "positions_from_the_learned_potential_A": [[-1.96, 3.92, 6.53], [-0.32, 0.0, 6.65], [-7.5, 3.92, 6.65], [-7.82, 5.87, 8.18], [-0.0, 1.96, 8.18], [-5.87, 1.95, 9.55], [-5.87, 5.88, 9.55], [-5.87, 3.91, 10.88], [-1.96, 3.91, 10.88], [0.0, 0.0, 12.32], [0.0, 3.91, 12.32], [0.0, 5.87, 13.76], [0.0, 1.96, 13.76], [-5.87, 1.96, 15.1], [-5.87, 5.87, 15.1], [-5.87, 3.91, 16.44], [-1.96, 3.91, 16.44], [0.0, 0.0, 17.88], [0.0, 3.91, 17.88], [0.0, 5.87, 19.32], [0.0, 1.96, 19.32], [-5.87, 1.96, 20.66], [-5.87, 5.87, 20.66], [-5.87, 3.92, 22.02], [-1.93, 3.91, 22.02], [-0.0, 7.81, 23.45], [-7.81, 3.92, 23.46], [-7.82, 5.86, 24.94], [-7.82, 1.95, 24.89], [-5.86, 1.67, 26.24], [-5.84, 5.98, 26.29], [-5.59, 3.81, 26.83], [-5.87, 0.0, 6.53], [-4.23, 3.92, 6.65], [-3.59, 0.01, 6.65], [-3.91, 1.96, 8.18], [-3.91, 5.87, 8.18], [-1.96, 5.86, 9.55], [-1.95, 1.96, 9.55], [-1.96, 0.0, 10.88], [-5.87, 0.0, 10.88], [-3.91, 3.91, 12.32], [-3.91, 0.0, 12.32], [-3.91, 1.96, 13.76], [-3.91, 5.87, 13.76], [-1.96, 5.87, 15.1], [-1.96, 1.96, 15.1], [-1.96, 0.0, 16.44], [-5.87, 0.0, 16.44], [-3.91, 3.91, 17.88], [-3.91, 0.0, 17.88], [-3.91, 1.96, 19.32], [-3.91, 5.87, 19.32], [-1.96, 5.87, 20.66], [-1.96, 1.96, 20.66], [-1.95, 7.82, 22.02], [-5.89, 0.0, 22.02], [-3.9, 3.91, 23.42], [-3.92, 7.82, 23.41], [-3.91, 1.95, 24.85], [-3.91, 5.86, 24.88], [-1.98, 5.74, 26.29], [-1.96, 2.23, 26.23], [-2.2, 0.09, 26.83], [-0.78, 7.4, 47.23], [-3.13, 0.36, 46.43], [-0.78, 7.4, 45.72], [-3.13, 0.37, 43.86], [-5.48, 1.15, 43.1], [-3.12, 0.36, 42.37], [-5.47, 1.15, 40.52], [-3.12, 0.36, 39.77], [-5.47, 1.15, 39.02], [-3.12, 0.36, 37.17], [-5.47, 1.15, 36.42], [-3.12, 0.36, 35.67], [-5.47, 1.15, 33.83], [-3.14, 0.37, 33.15], [-5.45, 1.19, 32.31], [-3.03, 0.41, 30.07], [-5.53, 1.08, 29.5], [-3.3, 0.24, 28.57], [-5.48, 1.14, 47.23], [-7.82, 1.92, 46.43], [-5.47, 1.14, 45.72], [-0.0, 1.93, 43.86], [-2.35, 2.71, 43.1], [-7.82, 1.93, 42.37], [-2.34, 2.71, 40.52], [-7.82, 1.93, 39.77], [-2.34, 2.71, 39.02], [-7.82, 1.93, 37.17], [-2.34, 2.71, 36.42], [-7.82, 1.93, 35.67], [-2.34, 2.71, 33.83], [-7.82, 1.93, 33.09], [-2.38, 2.68, 32.31], [-7.81, 1.92, 30.48], [-2.3, 2.77, 29.48], [-7.82, 1.93, 28.98], [-7.04, 4.27, 47.23], [-1.56, 5.05, 46.43], [-7.04, 4.27, 45.72], [-1.57, 5.06, 43.86], [-3.91, 5.84, 43.1], [-1.56, 5.06, 42.37], [-3.91, 5.84, 40.52], [-1.56, 5.06, 39.77], [-3.91, 5.84, 39.02], [-1.56, 5.06, 37.17], [-3.91, 5.84, 36.42], [-1.56, 5.06, 35.67], [-3.91, 5.84, 33.83], [-1.57, 5.04, 33.11], [-3.91, 5.84, 32.32], [-1.61, 4.99, 30.59], [-3.9, 5.85, 29.73], [-1.54, 5.15, 29.07], [-3.91, 5.83, 47.23], [-6.26, 6.62, 46.43], [-3.91, 5.84, 45.72], [-6.26, 6.63, 43.86], [-0.78, 7.41, 43.1], [-6.25, 6.62, 42.37], [-0.78, 7.41, 40.52], [-6.25, 6.62, 39.77], [-0.78, 7.41, 39.02], [-6.25, 6.62, 37.17], [-0.78, 7.41, 36.42], [-6.25, 6.62, 35.67], [-0.78, 7.41, 33.83], [-6.24, 6.64, 33.11], [-0.83, 7.42, 32.34], [-6.21, 6.68, 30.59], [-0.69, 7.37, 29.92], [-6.28, 6.52, 29.07], [-2.35, 2.7, 47.23], [-4.69, 3.49, 46.43], [-2.34, 2.71, 45.72], [-4.7, 3.5, 43.86], [-7.04, 4.28, 43.1], [-4.69, 3.49, 42.37], [-7.04, 4.28, 40.52], [-4.69, 3.49, 39.77], [-7.04, 4.28, 39.02], [-4.69, 3.49, 37.17], [-7.04, 4.28, 36.42], [-4.69, 3.49, 35.67], [-7.04, 4.28, 33.83], [-4.67, 3.49, 33.16], [-6.99, 4.27, 32.34], [-4.78, 3.44, 30.0], [-7.13, 4.31, 29.92], [-4.48, 3.7, 28.53]], "relaxed_positions_A": [[-1.96, 3.92, 6.53], [-0.32, 0.0, 6.65], [-7.5, 3.92, 6.65], [-7.82, 5.87, 8.18], [-0.0, 1.96, 8.18], [-5.87, 1.95, 9.55], [-5.87, 5.88, 9.55], [-5.87, 3.91, 10.88], [-1.96, 3.91, 10.88], [0.0, 0.0, 12.32], [0.0, 3.91, 12.32], [0.0, 5.87, 13.76], [0.0, 1.96, 13.76], [-5.87, 1.96, 15.1], [-5.87, 5.87, 15.1], [-5.87, 3.91, 16.44], [-1.96, 3.91, 16.44], [0.0, 0.0, 17.88], [0.0, 3.91, 17.88], [0.0, 5.87, 19.32], [0.0, 1.96, 19.32], [-5.87, 1.96, 20.66], [-5.87, 5.87, 20.66], [-5.88, 3.91, 22.01], [-1.94, 3.91, 22.01], [-0.0, 7.81, 23.47], [-7.82, 3.91, 23.46], [-7.79, 5.85, 24.93], [-7.81, 1.96, 24.92], [-5.86, 1.69, 26.31], [-5.84, 6.02, 26.34], [-5.63, 3.84, 26.88], [-5.87, 0.0, 6.53], [-4.23, 3.92, 6.65], [-3.59, 0.01, 6.65], [-3.91, 1.96, 8.18], [-3.91, 5.87, 8.18], [-1.96, 5.86, 9.55], [-1.95, 1.96, 9.55], [-1.96, 0.0, 10.88], [-5.87, 0.0, 10.88], [-3.91, 3.91, 12.32], [-3.91, 0.0, 12.32], [-3.91, 1.96, 13.76], [-3.91, 5.87, 13.76], [-1.96, 5.87, 15.1], [-1.96, 1.96, 15.1], [-1.96, 0.0, 16.44], [-5.87, 0.0, 16.44], [-3.91, 3.91, 17.88], [-3.91, 0.0, 17.88], [-3.91, 1.96, 19.32], [-3.91, 5.87, 19.32], [-1.96, 5.87, 20.66], [-1.96, 1.96, 20.66], [-1.95, 7.82, 22.01], [-5.89, 0.0, 22.01], [-3.91, 3.9, 23.43], [-3.92, 7.81, 23.43], [-3.94, 1.95, 24.87], [-3.93, 5.85, 24.89], [-1.97, 5.66, 26.31], [-1.98, 2.21, 26.29], [-2.11, 0.03, 26.61], [-0.82, 7.52, 47.24], [-3.17, 0.48, 46.44], [-0.82, 7.53, 45.73], [-3.17, 0.49, 43.87], [-5.52, 1.27, 43.12], [-3.17, 0.49, 42.38], [-5.51, 1.27, 40.54], [-3.17, 0.49, 39.79], [-5.51, 1.27, 39.03], [-3.17, 0.49, 37.19], [-5.51, 1.27, 36.44], [-3.17, 0.49, 35.69], [-5.51, 1.27, 33.84], [-3.18, 0.5, 33.08], [-5.49, 1.32, 32.34], [-3.17, 0.48, 30.39], [-5.53, 1.22, 29.56], [-3.11, 0.5, 28.88], [-5.52, 1.26, 47.24], [-7.86, 2.05, 46.44], [-5.51, 1.27, 45.73], [-0.04, 2.06, 43.87], [-2.39, 2.84, 43.12], [-7.86, 2.06, 42.38], [-2.38, 2.84, 40.54], [-7.86, 2.06, 39.79], [-2.38, 2.84, 39.03], [-7.86, 2.06, 37.19], [-2.38, 2.84, 36.44], [-7.86, 2.06, 35.69], [-2.38, 2.84, 33.84], [-7.86, 2.06, 33.07], [-2.41, 2.83, 32.34], [-7.86, 2.06, 30.53], [-2.34, 2.84, 29.55], [-7.81, 2.1, 29.03], [-7.08, 4.39, 47.24], [-1.6, 5.18, 46.44], [-7.08, 4.4, 45.73], [-1.61, 5.19, 43.87], [-3.95, 5.97, 43.12], [-1.6, 5.19, 42.38], [-3.95, 5.97, 40.54], [-1.6, 5.19, 39.79], [-3.95, 5.97, 39.03], [-1.6, 5.19, 37.19], [-3.95, 5.97, 36.44], [-1.6, 5.19, 35.69], [-3.95, 5.97, 33.84], [-1.61, 5.18, 33.1], [-3.96, 5.95, 32.35], [-1.65, 5.13, 30.62], [-3.95, 5.98, 29.76], [-1.6, 5.26, 29.11], [-3.95, 5.96, 47.24], [-6.3, 6.74, 46.44], [-3.95, 5.96, 45.73], [-6.3, 6.75, 43.87], [-0.82, 7.53, 43.12], [-6.3, 6.75, 42.38], [-0.82, 7.53, 40.54], [-6.3, 6.75, 39.79], [-0.82, 7.53, 39.03], [-6.3, 6.75, 37.19], [-0.82, 7.53, 36.44], [-6.3, 6.75, 35.69], [-0.82, 7.53, 33.84], [-6.29, 6.77, 33.1], [-0.85, 7.53, 32.36], [-6.3, 6.83, 30.61], [-0.79, 7.54, 29.9], [-6.3, 6.67, 29.1], [-2.39, 2.83, 47.24], [-4.73, 3.61, 46.44], [-2.38, 2.83, 45.73], [-4.74, 3.62, 43.87], [-7.08, 4.4, 43.12], [-4.73, 3.62, 42.38], [-7.08, 4.4, 40.54], [-4.73, 3.62, 39.79], [-7.08, 4.4, 39.03], [-4.73, 3.62, 37.19], [-7.08, 4.4, 36.44], [-4.73, 3.62, 35.69], [-7.08, 4.4, 33.84], [-4.71, 3.61, 33.17], [-7.01, 4.4, 32.36], [-4.83, 3.6, 30.13], [-7.18, 4.45, 29.94], [-4.55, 3.73, 28.65]], "largest_force_eV_per_A": 0.102}, "notes_on_the_results": {"known_limit": "Our DFT code often warns that a k-mesh, which is shifted off Γ, lacks the crystal's symmetry. For 107 bulk crystals with that warning, the HSE06 gaps were within 0.1 eV of VASP's. Its effect on the slabs is untested. ", "warnings": ["Ga₂AsP's bare levels, and so the dipole, are those of its partly filled plane, and may be far from a real surface's. So may the line-up, where the crystals hardly bond."]}, "run_times": ["structure search with the learned potential PET-MAD and D3 (154 atoms): 353 s on 16 vCPUs (AMD EPYC).", "r²SCAN+rVV10 potentials and edges of a bulk crystal in our DFT code, 2 runs (3 to 4 atoms): 7 s each on 16 vCPUs (Intel Xeon).", "HSE06 band edges of a bulk crystal in our DFT code, 2 runs (3 to 4 atoms): 6 to 8 s each on 16 vCPUs (AMD EPYC, Intel Xeon).", "r²SCAN+rVV10 relaxation of a slab in our DFT code, 5 runs (64 to 154 atoms): 41 to 1,988 s each on 16 vCPUs (AMD EPYC, Intel Xeon).", "r²SCAN+rVV10 single point of a slab in our DFT code, 5 runs (64 to 154 atoms): 50 to 600 s each on 16 vCPUs (AMD EPYC, Intel Xeon)."]}